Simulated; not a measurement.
{"material": "P6₃/mmc Ho(0001) on R-3m RbNdO₂(0001)", "family": "metals on semiconductors and insulators", "design": {"substrate": "RbNdO2", "film": "Ho", "fit": 1}, "method": "One abrupt interface between two stoichiometric slabs in vacuum, at 0 K, with the film strained to the substrate. Indices are on the axes of each space group's standard setting. Each crystal was relaxed beforehand in r²SCAN+rVV10 in VASP. The learned potential PET-MAD ranked its faces and endings, and with D3 chose the arrangement, and but for magnetic metals and some other magnets set the film's thinning and inner displacements and each slab's far face, which DFT holds as they are. r²SCAN+rVV10 in our DFT code (PAW, 480 eV, dipole correction) relaxed up to 6 Å on each side of the interface, and the same atoms of each slab alone, for up to three pairs of endings. The values are those of the pair with the highest work of separation less the cost of its two cuts, which is the potential's less what the bare slabs gain in DFT. Band edges are those of the unstrained bulk crystals in HSE06, plus any spin–orbit shift from r²SCAN in VASP, lined up by the atoms' potentials in each slab's middle, and followed to the interface along any field there.", "check_against_measurements": {"summary": "The barriers were compared with published measurements on 249 pairs, whatever face was measured and with a pair's two barriers related by its measured gap, and were 0.45 eV off for electrons and 0.53 for holes (root mean square), with the largest misses on wide gaps. Their differences between two substrates under one metal beat predicting none, though for electrons only narrowly without the gaps of over 5 eV, but those between two metals on one substrate didn't: they were 0.44 eV off against 0.38, though 70% of those measured at 0.2 eV or more had the right sign. The works were compared with those of 62 pairs, mostly from liquid drops on ceramics or glass and then raised by 28% (the median by which the solid metals' calculated surface energies exceed their liquids' measured surface tensions), and were 0.76 J/m² too high on average, most of all on nitrides, SiC and diamond, and their differences were worse than predicting none (1.04 against 0.54 J/m²). The dipole is unchecked. Where two metals' barriers were calculated to differ by 0.65 eV or more, the measured difference was typically a third of that, so a ranking of metals is the calculation's, and may not hold in real contacts. The 25 electron barriers that were calculated at 0.6 eV or less, with 1.5 eV or more for holes, were 0.5 eV too low on average. About a fifth of the library was added after this comparison: most of its magnets, ordered alloys and semimetals, every crystal of over 24 atoms, and those with Pr, Nd or a noble gas. Eleven electron barriers with those metals, seven of them Cr's, were then 0.77 eV off, or 0.43 without Cr on BN, which was 2.2 eV too low. Three more were stopped unfinished.", "properties": {"electron barrier": {"bar": "missed, with an error in a change of substrate of 0.63 eV, against a bar of 0.40 and 1.31 for predicting no change", "least_change_taken_as_resolved": "0.65 eV"}, "hole barrier": {"bar": "missed, with an error in a change of substrate of 0.80 eV, against a bar of 0.40 and 1.71 for predicting no change", "least_change_taken_as_resolved": "0.8 eV"}}, "failed": {"a barrier's change between two metals on one substrate": "an error of 0.44 eV, against a bar of 0.40 and 0.38 for predicting no change", "work of separation": "an error in a change of 1.04 J/m², against a bar of 0.45 and 0.54 for predicting no change"}}, "known_limit": "Against measurements of liquid metals on crystals with a gap, this method's works of separation did worse than predicting no change. They are those of ideal, clean faces, and can be many times the measured ones, above all on diamond, SiC and nitrides. Where our DFT code holds a lanthanide's 4f shell in the core, it uses pslibrary's PAW files with an added f projector. That projector was set by agreement with VASP, so a repeat in VASP isn't wholly independent.", "warnings": ["The 4f electrons of Nd and Ho are held in the core, as for a trivalent atom, by pslibrary's PAW files with an added f projector that was set by agreement with VASP.", "In real RbNdO₂, 4f levels can lie inside this gap, which may then be narrower by half an eV or more, and neither code has them.", "Nothing tests how far the two crystals would react in time, or whether this interface could be grown. Other faces, endings or oxygen contents can give very different values."], "caution": "Some of these results are doubtful; see the notes after them.", "substrate": {"formula": "RbNdO2", "space_group": "R-3m", "lattice_lengths_A": [3.634, 3.634, 19.558], "face": "(0001)", "cells_in_the_ending": 2, "outer_planes_before_relaxing": "Rb, O₂ at 2.1 Å", "on_the_relaxed_bare_face": "each element's outermost atom lies at a depth of 0.0 Å for Rb, 1.7 Å for O and 2.8 Å for Nd", "hse06_gap_eV": 4.79, "r2scan_rvv10_gap_without_spin_orbit_coupling_eV": 3.8, "spin_orbit_coupling_included": true, "bare_ionisation_energy_eV": 2.56, "bare_electron_affinity_eV": -2.23}, "film": {"formula": "Ho", "space_group": "P6_3/mmc", "lattice_lengths_A": [3.595, 3.595, 5.544], "face": "(0001)", "cells_in_the_ending": 1, "outer_planes_before_relaxing": "Ho, Ho at 2.8 Å", "note": "The lattice lengths are the unstrained crystal's, and the bare levels the strained film's.", "bare_work_function_eV": 3.34}, "fit": "2 cells of Ho(0001) on 2 of RbNdO₂(0001), with [11-20] along [11-20], in 22.9 Å² and 34 atoms; the film is strained by +1.1% and +1.1% in the plane and −0.8% along its normal", "values": {"electron_barrier_eV": 4.03, "hole_barrier_eV": 0.76, "work_of_separation_J_per_m2": 0.24, "shortest_distance_across_A": 4.54, "interface_dipole_eV": 1.54}, "standard_errors": {}, "definitions": {"electron_barrier_eV": "The substrate's conduction edge less the Fermi level.", "hole_barrier_eV": "The Fermi level less the substrate's valence edge.", "work_of_separation_J_per_m2": "The energy to part the interface into two relaxed slabs, with the film still strained.", "shortest_distance_across_A": "The shortest distance between an atom of the substrate and one of the film.", "interface_dipole_eV": "How far joining raises the film's levels against the substrate's, from where a common vacuum level puts them."}, "search": ["the learned potential PET-MAD, with D3's dispersion, relaxed 32 placings, and has a work of separation of 0.49 J/m² for this one", "RbNdO₂(0001) is made neutral by a partly filled outer plane, and ends, before relaxing and in 2 cells of its face, in Rb, O₂ at 2.1 Å", "Ho ends, before relaxing and in one cell of its face, in Ho, Ho at 2.8 Å", "the potential has no spin, and was given La in place of Nd and Y in place of Ho"], "other_endings": [], "bonding": "shortest distance across 4.54 Å (Ho–Rb, the film's atom first); contacts within 1.17 times their covalent radii and 0.7 Å of both atoms' shortest: Ho–Rb 8.7 per nm² at 4.54–4.57 Å", "structure": {"cell_A": [[-1.817, 3.147, 0.0], [-5.451, -3.147, 0.0], [0.0, 0.0, 48.0]], "symbols": "Rb O O Nd Nd O O Rb Rb O O Nd Nd O O Rb Rb O O Nd Nd O O Rb Ho Ho Ho Ho Ho Ho Ho Ho Ho Ho", "substrate_atoms": 24, "positions_from_the_learned_potential_A": [[-3.84, -0.12, 6.8], [-5.4, -1.02, 8.79], [-1.93, -1.11, 8.6], [-1.82, 1.05, 9.75], [-3.65, -2.1, 10.01], [-3.6, 0.02, 11.18], [-0.07, -0.04, 11.09], [-1.82, -1.05, 13.15], [-5.45, -1.05, 13.15], [-3.63, -2.1, 15.22], [-1.82, 1.05, 15.22], [-0.0, -0.0, 16.41], [-3.63, -0.0, 16.41], [-1.82, -1.05, 17.61], [-5.45, -1.05, 17.61], [-1.82, 1.05, 19.67], [-3.63, -2.1, 19.67], [-3.67, -0.03, 21.6], [-7.21, 0.03, 21.69], [-5.45, -1.06, 23.06], [-3.62, 2.09, 22.8], [-1.87, 1.0, 23.99], [-5.34, 1.1, 24.16], [-3.4, 0.09, 26.05], [-6.12, -1.51, 41.2], [-2.5, 2.7, 38.46], [-6.13, -1.5, 35.61], [-2.49, 2.7, 32.72], [-6.13, -1.5, 29.89], [-4.3, 1.64, 41.2], [-4.31, -0.45, 38.46], [-4.32, 1.65, 35.61], [-4.33, -0.46, 32.76], [-4.32, 1.64, 30.05]], "relaxed_positions_A": [[-3.84, -0.12, 6.8], [-5.4, -1.02, 8.79], [-1.93, -1.11, 8.6], [-1.82, 1.05, 9.75], [-3.65, -2.1, 10.01], [-3.6, 0.02, 11.18], [-0.07, -0.04, 11.09], [-1.82, -1.05, 13.15], [-5.45, -1.05, 13.15], [-3.63, -2.1, 15.22], [-1.82, 1.05, 15.22], [0.0, 0.0, 16.41], [-3.63, 0.0, 16.41], [-1.82, -1.05, 17.61], [-5.45, -1.05, 17.61], [-1.82, 1.05, 19.67], [-3.63, -2.1, 19.67], [-3.67, -0.03, 21.69], [-7.21, 0.03, 21.77], [-5.45, -1.06, 23.05], [-3.62, 2.1, 22.83], [-1.88, 1.01, 24.01], [-5.34, 1.1, 24.16], [-3.46, 0.09, 25.95], [-6.12, -1.51, 41.04], [-2.5, 2.7, 38.31], [-6.14, -1.5, 35.46], [-2.49, 2.7, 32.67], [-6.12, -1.49, 29.89], [-4.31, 1.64, 41.04], [-4.32, -0.45, 38.31], [-4.32, 1.65, 35.46], [-4.32, -0.45, 32.74], [-4.32, 1.65, 30.13]], "largest_force_eV_per_A": 0.018}, "notes_on_the_results": {"warnings": ["Alone, the slab of RbNdO₂ has states deep in its gap, as a face that isn't fully reconstructed does. Its bare levels, the dipole and the work may therefore be far from a real surface's, and so may the line-up where the crystals hardly bond."]}, "run_times": ["structure search with the learned potential PET-MAD and D3 (34 atoms): 80 s on 16 vCPUs (AMD EPYC).", "r²SCAN+rVV10 potentials and edges of a bulk crystal in our DFT code (4 atoms): 4 s on 16 vCPUs (AMD EPYC).", "HSE06 band edges of a bulk crystal in our DFT code (4 atoms): 22 s on 16 vCPUs (AMD EPYC).", "r²SCAN+rVV10 relaxation of a slab in our DFT code, 3 runs (10 to 34 atoms): 45 to 297 s each on 16 vCPUs (AMD EPYC, Intel Xeon).", "r²SCAN+rVV10 single point of a slab in our DFT code, 3 runs (10 to 34 atoms): 22 to 130 s each on 16 vCPUs (AMD EPYC, Intel Xeon)."]}